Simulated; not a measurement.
{"reaction": "Rh(EtCp)(chd) + CH3 → Rh(cyclo[C(CH2CH2)CHCHCHCH])(chd) + CH4", "what": "Abstraction in the gas: CH3 takes H from C.", "abbreviations": {"EtCp": "ethylcyclopentadienyl, C7H9", "chd": "1,3-cyclohexadiene, C6H8"}, "about": "One reaction of two uncharged molecules in the gas. The first is a precursor for atomic layer or chemical vapour deposition, a fragment of one or the product of its earlier exchanges, and the other a co-reactant, etchant, by-product or radical that it may meet. Such reactions run where doses overlap, and are only analogues of those on a surface. The reaction was listed by rule, so the same pair may react faster in another way, and its molecules may never have been made. Each is taken as a monomer, though some, such as BH3 and many of Al's, dimerise. Formulas show which atoms are joined, and no multiple bonds.", "method": {"program": "PySCF 2.15.1, in Gaussian basis sets with density fitting. Elements beyond Kr have scalar-relativistic core potentials, and lighter ones no relativity.", "search": "The learned potential OrbMol-v2 searched each molecule's shapes, conformers and spins. It sought the path from random guesses with the bonds half made, and by drawing the free molecules together, and followed each saddle down on both sides. Isomers of one complex are taken to interconvert freely.", "structures": "The lowest few forms of each molecule and the lowest path's saddles were relaxed in ωB97X-D3(BJ), in def2-TZVP with def2-SVP on C and H. So were that path's intermediates, and the reactants' complex and the deepest one where the potential binds them by over 34 kJ/mol, in one whole spin. That functional also gave the harmonic vibrations (by finite differences), the dipoles, the Mayer bond orders and the Hirshfeld charges, whose free atoms are spherical, spin-restricted Hartree–Fock ones.", "energies": "Single points on those structures in def2-TZVPD, with no counterpoise correction. ωB97M-V is the main method, and each molecule has the spin that is lowest in it. Open shells are unrestricted, and so is a singlet saddle, pair's complex or molecule with a partly filled d shell, where ωB97X-D3(BJ) finds that lower. Those states were tested for stability only in that functional, from which the others start. The d⁰ molecules of Cr, Ru and Os were tested too, unless a doubt says otherwise, but are taken as open shells only where all four functionals prefer that by 8 kJ/mol or more, since exact exchange favours it. Other singlet molecules are restricted and untested. r²SCAN has no exact exchange, and usually puts barriers too low. Spin–orbit coupling is left out, but for the levels of free O, OH and halogen atoms, which are from separate first-order PBE0 runs in our DFT code.", "thermal_terms": "Ideal gases at 1 bar, of rigid rotors with unscaled harmonic vibrations, each in one conformer. The entropy of modes under about 100 cm⁻¹ is damped by Grimme's formula. All the methods share these terms.", "rates": "Transition-state theory from the free reactants over each saddle, with Eckart's tunnelling. That is in series with their meeting, as hard spheres 5 Å across, and with the products' parting, by detailed balance with such a meeting (or for a single product, with its falling apart at kT/h). They're forward rates, in the limit of high pressure, with any complex in a steady state. An error of 10 kJ/mol changes one eightfold at 300 °C. The shared entropies' error can be tenfold too, and isn't in the spread."}, "known_errors": ["Against measurements on small molecules, ωB97M-V missed three of our five marks. Its reaction enthalpies are off by 7 kJ/mol on average (8%) in 27 cases with no transition metal, which passed, and by 20 (24%) in 14 with one, which missed. Its 16 rates of abstraction are off threefold on average, which passed. Its 12 other rates are off twentyfold, and their changes between like cases by 106%, which missed. The worst are its only two of transition metals: Ti(NMe2)4 with NH3 is ten million times too slow, for no known reason, and Fe(CO)4 with H2, which changes spin, 20,000 times too fast. Its 20 activation energies are off by 7 kJ/mol (42%), which missed. In that order CCSD(T), which lacks that Ti case, is off by 6%, 16%, elevenfold, eightfold and 21%. Four more cases have no calculated rate. Nearly all the rates are of silanes and germanes, and none is of Mo, W, Ru, Rh or Ir, nor of an exchange between centres, a silylation, an addition to an oxo or a transfer of O.", "In 47 random cases with a rate, most of them small, a separate search from other random starts gave one over ten times higher in 1 (2%), by 300,000 times, and over ten times lower in 2.", "DFT refines only the potential's lowest saddle for a stage, unless that fails. "], "molecules": {"Rh(EtCp)(chd)": {"spin": "singlet", "reacting_bonds": ["C–H 1.10 Å, order 0.97"], "charges_e": ["Rh +0.33", "C -0.12"], "dipole_D": 0.2, "symmetry_number": 1}, "CH3": {"spin": "doublet", "dipole_D": 0.0, "symmetry_number": 6}, "Rh(cyclo[C(CH2CH2)CHCHCHCH])(chd)": {"spin": "doublet", "charges_e": ["Rh +0.33"], "dipole_D": 0.27, "symmetry_number": 1}, "CH4": {"spin": "singlet", "reacting_bonds": ["C–H 1.10 Å, order 1.00"], "dipole_D": 0.0, "symmetry_number": 12}}, "reaction_enthalpy_at_298_K_kJ_mol": {"ωB97M-V": -16.9, "PW6B95-D3(BJ)": -20.4, "PBE0-D3(BJ)": -19.0, "r²SCAN-D4": -20.1, "range": "3.5 kJ/mol, 18% of their mean size", "signs": "agree"}, "of_which_zero_point_kJ_mol": 0.0, "reaction_entropy_at_298_K_J_mol_K": -1.4, "ωB97M-V_reaction_free_energy_at_1_bar_kJ_mol": {"100 °C": -16.5, "200 °C": -16.4, "300 °C": -16.3, "400 °C": -16.2}, "paths": [{"whole_spin": "doublet", "tries": 224, "path": "The lowest found. A lower one may exist.", "stages": [{"saddle_between": "the reactants' complex and the products' complex, by descents on the potential, whose saddle is like this one", "imaginary_mode_cm-1": "1851i", "enthalpy_over_the_free_reactants_at_298_K_kJ_mol": {"ωB97M-V": 53.7, "PW6B95-D3(BJ)": 42.5, "PBE0-D3(BJ)": 39.9, "r²SCAN-D4": 40.2, "range": "13.8 kJ/mol, 31% of their mean size", "signs": "agree"}, "of_which_zero_point_kJ_mol": -3.0, "entropy_at_298_K_J_mol_K": -143.8, "parting": ["C–H 1.33 Å, order 0.53"], "forming": ["C–H 1.37 Å, order 0.53"], "charge_on_the_first_reactants_atoms_e": 0.03, "spin_on_them": 0.51, "structure_Å": "Rh 0.00 0.00 0.00; C 3.17 1.70 0.01; H 4.07 2.32 -0.11; H 3.59 0.50 -0.37; H 2.40 1.95 -0.73; C 2.65 1.63 1.43; H 2.39 2.64 1.77; H 3.46 1.28 2.10; C 1.44 0.75 1.63; C 0.11 1.19 1.89; H -0.20 2.23 1.99; C -0.73 0.04 2.08; H -1.79 0.06 2.33; C 0.07 -1.12 1.90; H -0.27 -2.15 1.99; C 1.40 -0.68 1.58; H 2.25 -1.33 1.40; C 0.55 -0.07 -2.01; H 1.58 0.12 -2.32; C -0.38 1.00 -1.80; H -0.10 2.04 -1.93; C -1.62 0.57 -1.22; H -2.28 1.37 -0.85; C -2.35 -0.66 -1.75; H -2.89 -0.40 -2.68; H -3.11 -0.96 -1.02; C -1.34 -1.80 -1.99; H -1.61 -2.68 -1.38; H -1.36 -2.14 -3.04; C 0.06 -1.36 -1.61; H 0.80 -2.16 -1.56; C 4.06 -0.73 -0.76; H 4.66 -0.53 -1.66; H 3.17 -1.33 -0.95; H 4.66 -1.09 0.08"}], "lowest_complexes_found": [{"what": "the reactants' complex", "enthalpy_over_the_free_reactants_at_298_K_kJ_mol": {"ωB97M-V": -5.2, "PW6B95-D3(BJ)": -6.8, "PBE0-D3(BJ)": -5.7, "r²SCAN-D4": -5.4, "range": "1.6 kJ/mol, of values near zero", "signs": "agree"}, "entropy_at_298_K_J_mol_K": -107.5, "parting": ["C–H 1.10 Å, order 0.96"], "forming": ["C–H 3.31 Å, order 0.00"], "charge_on_the_first_reactants_atoms_e": 0.0, "spin_on_them": 0.03}]}], "rates": {"°C": [100, 200, 300, 400], "log10_rate_constant_cm3_per_molecule_and_s": {"ωB97M-V": [-20.3, -19.1, -18.2, -17.5], "PW6B95-D3(BJ)": [-18.8, -17.9, -17.2, -16.6], "PBE0-D3(BJ)": [-18.5, -17.6, -16.9, -16.4], "r²SCAN-D4": [-18.5, -17.6, -17.0, -16.4], "range": [1.8, 1.5, 1.3, 1.1]}, "ωB97M-V_log10_chance_per_collision": [-11.1, -9.9, -9.0, -8.4], "ωB97M-V_limited_at_300_°C_by": "a saddle", "ωB97M-V_tunnelling_factor_at_the_highest_saddle": [15.0, 4.7, 2.8, 2.1]}, "run_times": ["search over shapes, conformers and spins, with the learned potential OrbMol-v2, 2 runs (30 to 31 atoms): 220 to 333 s each on 16 vCPUs (AMD EPYC).", "ωB97X-D3(BJ) relaxations and vibrations, and single points in four functionals, in PySCF, 2 runs (30 to 31 atoms): 4,658 to 4,982 s each on 16 vCPUs (AMD EPYC).", "search over shapes, conformers and spins, with the learned potential OrbMol-v2, 2 runs (4 to 5 atoms): 9 to 13 s each on 4 vCPUs (AMD EPYC, Intel Xeon).", "ωB97X-D3(BJ) relaxations and vibrations, and single points in four functionals, in PySCF, 2 runs (4 to 5 atoms): 15 to 17 s each on 4 vCPUs (AMD EPYC).", "search for a reaction's path, with the learned potential OrbMol-v2, 2 runs (35 atoms): 1,012 to 1,733 s each on 16 vCPUs (AMD EPYC, Intel Xeon).", "ωB97X-D3(BJ) saddle search and vibrations, and single points in four functionals, in PySCF (35 atoms): 6,178 s on 16 vCPUs (AMD EPYC).", "ωB97X-D3(BJ) relaxation of a complex, its vibrations, and single points in four functionals, in PySCF (35 atoms): 7,579 s on 16 vCPUs (AMD EPYC)."]}